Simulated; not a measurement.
{"formula": "Tl5CmS4", "space_group": "C2/m", "property": "effective masses", "method": {"name": "r²SCAN+rVV10 without spin–orbit coupling or phonons, as the bare bands' conductivity masses, averaged over each edge's carriers at 300 K", "program": "The DFT code and BoltzTraP2 26.3.1", "known_error": "We have no test on magnets or on f bands, whose masses depend strongly on the functional."}, "notes": ["A carrier's mass is the harmonic mean over directions.", "The distance to the next band is the least at one k-point, among the states within 0.1 eV of the edge.", "The moments are held in their order, which a real crystal may have lost at 300 K. Another order, even of nearly the same energy, can halve or double a heavy mass.", "In reality an actinide's 5f bands are much changed by spin–orbit coupling and by correlation, which are left out, so the figures for any edge that is made of them are only a rough guide.", "The remaining notes are on the crystal's structure and ground state.", "Nearly all the compounds of Cm from which the hull is built are copies of like elements' compounds, so a missing competing phase is likelier than usual.", "Without spin–orbit coupling, a narrow gap in r²SCAN+rVV10 of a compound of Sb, Te, Hg or Tl can be too wide as well as too narrow.", "With spin–orbit coupling a gap in r²SCAN+rVV10 is usually too narrow, so it needn't be nearer the real one than the gap without.", "r²SCAN+rVV10 can choose the wrong magnetic order, or give one to a crystal that really has none."], "values": {"electron_mass_mₑ": 0.41, "electron_masses_by_direction_mₑ": {"along b": 0.28, "at 16° from the normal to the ab plane": 0.3, "at 16° from a": 2.0}, "electron_density_of_states_mass_mₑ": 1.3, "effective_density_of_conduction_states_at_300_K_per_cm3": 3.8e+19, "distance_to_the_next_conduction_band_of_its_spin_eV": 0.81, "hole_mass_mₑ": 0.44, "hole_masses_by_direction_mₑ": {"at 14° from the normal to the ab plane": 0.3, "along b": 0.36, "at 14° from a": 1.4}, "hole_density_of_states_mass_mₑ": 0.5, "effective_density_of_valence_states_at_300_K_per_cm3": 8.9e+18, "distance_to_the_next_valence_band_of_its_spin_eV": 0.27}, "structure": {"cell": {"a": 18.046, "b": 4.113, "c": 8.326, "beta": 111.96}, "sites": [["Tl", "2a", 0, 0, 0], ["Tl", "4i", 0.3029, 0, 0.1913], ["Tl", "4i", 0.346, 0, 0.7086], ["Cm", "2c", 0, 0, 0.5], ["S", "4i", 0.1607, 0, 0.5368], ["S", "4i", 0.4669, 0, 0.2544]], "relaxed_in": "r²SCAN+rVV10", "starting_structure": "a guess, made by putting other elements into another crystal's structure, with its cell estimated from like compounds, by learned potentials and a fit to DFT's volumes"}, "ground_state": {"method": "r²SCAN+rVV10", "program": "dft", "energy_above_hull_meV_per_atom": 17, "magnetic_order": "antiferromagnetic"}, "notes_on_the_results": {"notes": ["The magnetic cell is twice as large as the crystal's primitive cell. That folds the bands, so the next band can be the same one, brought from another wavevector."]}, "run_times": {"this_property": ["r²SCAN+rVV10 single point with band energies, 6 runs (20 atoms, 80 k-points, spin-polarised): from 86 s (bands at 1 k-point) to 17 min (bands at 320 k-points) on 16 vCPUs (Intel Xeon), summing to 41 min.", "BoltzTraP2, band interpolation and Boltzmann transport (20 atoms, 6 bands, 575 irreducible k-points): 5 s on 4 vCPUs (Intel Xeon).", "Together these used 11 vCPU-hours."]}}